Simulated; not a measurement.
{"formula": "La5Cu4GaAl15", "space_group": "I4mm", "property": "orbital make-up of the electronic states", "method": {"name": "r²SCAN, with Löwdin's projections of the states", "program": "our DFT code", "known_error": "In our tests on 61 crystals, our DFT code and VASP agreed within 0.05 eV on a centre and 1 point on a share nine times in ten, but another choice of orbitals often changes a share by 10 to 60% of itself, and typically moves a centre by 0.1 eV, or by 0.3 for an early metal's d and 0.7 for a metal's p."}, "notes": ["Our DFT code projects the states on free atoms' orbitals, made orthogonal by Löwdin's method, and our own script averages over energy, so counts and shares are approximate.", "A shell's centre is the mean energy of the middle 80% of its filled states, over all its element's atoms, and its marks are the means around their 10% and 90% points. Its count includes its share of the bonds, so a formally empty shell has one too.", "Energies are from the Fermi level, and states are counted down to −12 eV, or −17 for La 5d, Ga 4s, Ga 4p and Al 3p. A shell may have gaps between its marks, so its centre is a mean and needn't be a level. Weight in a distant band can pull a mark far out, and the centre too.", "Densities of states are of both spins, and are converged to about 5%, except beside narrow peaks and in dips. Those at the Fermi level are averaged over about 0.1 eV, so beside a steep edge they take in its tail.", "The rest of the states lies in shells that aren't named, such as most elements' outer s, or in no orbital, as between the atoms. Most metals' empty p shells aren't projected on, so their neighbours' counts and shares take in part of that weight.", "The d shell of La is wide enough to take in part of the neighbours' states, so its weight in the filled states and at the Fermi level can be too high.", "The f shell of La is empty in the free atom, so its count is mixed in from other states, and its weight in the filled states and at the Fermi level depends much on the projection."], "structure": {"cell": {"a": 4.295, "c": 53.622}, "sites": [["La", "2a", 0, 0, 0], ["La", "2a", 0, 0, 0.1977], ["La", "2a", 0, 0, 0.3982], ["La", "2a", 0, 0, 0.5985], ["La", "2a", 0, 0, 0.797], ["Cu", "2a", 0, 0, 0.1251], ["Cu", "2a", 0, 0, 0.3233], ["Cu", "2a", 0, 0, 0.5255], ["Cu", "2a", 0, 0, 0.7242], ["Ga", "2a", 0, 0, 0.9225], ["Al", "2a", 0, 0, 0.0799], ["Al", "2a", 0, 0, 0.278], ["Al", "2a", 0, 0, 0.4804], ["Al", "2a", 0, 0, 0.679], ["Al", "2a", 0, 0, 0.8757], ["Al", "4b", 0, 0.5, 0.0488], ["Al", "4b", 0, 0.5, 0.148], ["Al", "4b", 0, 0.5, 0.247], ["Al", "4b", 0, 0.5, 0.3463], ["Al", "4b", 0, 0.5, 0.4502]], "relaxed_in": "r²SCAN", "starting_structure": "a guess, made by putting other elements into another crystal's structure, and relaxing or resizing it with learned potentials"}, "values": {"filled_shells": {"La 5d": {"electrons_per_atom": 2.4, "centre_eV": -2.25, "lower_mark_eV": -6.0, "upper_mark_eV": -0.5}, "La 4f": {"electrons_per_atom": 0.1, "centre_eV": -1.71, "lower_mark_eV": -4.5, "upper_mark_eV": -0.2}, "Cu 3d": {"electrons_per_atom": 9.7, "centre_eV": -3.67, "lower_mark_eV": -4.2, "upper_mark_eV": -2.9}, "Ga 4s": {"electrons_per_atom": 1.0, "centre_eV": -7.45, "lower_mark_eV": -9.6, "upper_mark_eV": -3.3}, "Ga 4p": {"electrons_per_atom": 2.3, "centre_eV": -3.38, "lower_mark_eV": -6.8, "upper_mark_eV": -1.1}, "Al 3p": {"electrons_per_atom": 2.2, "centre_eV": -3.11, "lower_mark_eV": -7.3, "upper_mark_eV": -0.8}}, "states_at_the_fermi_level_per_eV_per_atom": 0.22, "mean_states_per_eV_per_atom_in_ranges_from_the_fermi_level": {"−1.5 to 0 eV": 0.46, "−0.3 to 0 eV": 0.25, "0 to 0.3 eV": 0.26, "0 to 1.5 eV": 0.42}, "shares_at_the_fermi_level_percent": {"Al 3p": 42, "La 5d": 32, "La 4f": 6, "Ga 4p": 3, "Cu 3d": 3, "Ga 4s": 1, "the rest": 14}, "states_at_the_fermi_level_per_eV_per_atom_of_its_element": {"La 5d": 0.35, "La 4f": 0.065, "Cu 3d": 0.043, "Ga 4s": 0.035, "Ga 4p": 0.19, "Al 3p": 0.15}}, "ground_state": {"method": "r²SCAN", "program": "our DFT code", "energy_above_hull_meV_per_atom": 0, "magnetic_order": "none"}, "notes_on_the_results": {"notes": ["Within 1.5 eV of the Fermi level the density of states, per eV and atom and averaged over about 0.1 eV, is highest (0.69) at −1.25 eV. Within 1.5 eV of the Fermi level it is lowest (0.22) at the Fermi level."]}, "run_times": {"this_property": ["Our DFT code, r²SCAN single point with density of states (25 atoms, 8×8×8 k-mesh, 15×15×15 k-mesh for the density of states): 4.9 min on 16 vCPUs (AMD EPYC)."]}}